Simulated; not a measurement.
{"series": "Thermal ALD from Ni(CO)4 and Al(CH3CH(CH2)CH3)3", "what_changes": "the film or its face", "about": "These values are gathered from the members' own records, and the series may have further members that aren't given here. A pair of members is compared in the methods that have both. The methods disagree on it if two put it in opposite orders, each by more than any stated margin, and it's otherwise too close to tell if one is within that margin. Signs are counted likewise. A percentage is null where the mean size is within the margin. Agreement between methods doesn't show that they're right.", "quantities": [{"quantity": "the lowest temperature at which the precursor by itself goes on depositing its metal, or a carbide, nitride, oxide or phosphide of it, in K", "methods_and_checks": ["Our own mean-field simulations of thermal ALD on one face of the film, every 25 °C from 50 to 650 °C, with rate constants from plane-wave DFT: rev-vdW-DF2's structures and vibrations, and each functional's single points. Doses are 10 Pa of the precursor for 2 s and 100 Pa of each co-reactant for 10 s. optB88-vdW is close kin to rev-vdW-DF2, and RPBE has no dispersion, which can give a molecule a false barrier to landing. The model has only the film's own surface and buries free carbon only where a quantity says so, so it can miss the decomposition that ends a real window. It assumes that by-products never return, so that an uphill cycle can run, that a dose of Si or B limits itself, and that just one layer of a compound film can react in a cycle, and mixes freely. It also assumes that H and a co-reactant's own species don't crowd the precursor's, though in DFT's layers they do. Many windows rest on that, so a note gives rev-vdW-DF2's value with shared crowding where it differs. Each cycle has its own list of steps, whose choice can change a carbon-bearing precursor's growth hundreds of times, and decide whether there is any. A full layer can jam, since a step's products need their whole size in it, which can give a false lack of growth. Growth can be very sensitive to those sizes: making one residue 7% smaller cut one cycle's a hundredfold, and giving fragments that differ only in H their own sizes, in place of one, moved some onsets by over 200 K, in several functionals alike. Growth counts as the film's where it's near its composition, the precursor doesn't go on depositing with its residues, and no one foreign solid stays favoured, with over one atom a nm² of its foreign elements on the face, through all the doses (in unlimited growth, the precursor's) of the last cycle, or of most of the last ones where they swing. One usually is after some dose, so a real film may be impure. Growth doesn't count as self-limited where a longer dose of the precursor, or of a co-reactant with Al or Zn, was found to raise the deposit steeply, to several layers. All four functionals put every checked deposition from a halide, a carbonyl or RuO4 too far uphill, by about half of its enthalpy's mean size, so a lack of growth, or etching, may be false even where they agree. This model missed our pass mark against published processes (70% of each outcome right, and temperatures within 50 K, better than guessing their median and 75% in order). So did an earlier version, whose cases guided its changes. It ran at its own doses, on flat faces, and is fitted to no case, but wasn't built blind to any. Growth counted, self-limited or not, at any temperature that the paper tried, unless one foreign solid stayed favoured. The figures are rev-vdW-DF2's. Its new cases are too few for a pass. Of 6 processes that grew the metal, it grew it in 3, but all of those are just old cases with one more dose. In 6 that grew an oxide or a nitride, it grew no metal, but nothing else either. For 7 precursors, its temperatures of decomposition were a mean 219 K from the published ones (42% of the absolute temperature; +162 K with its sign), or 120 K (23%; +40 K) if their carbon can become graphite, against 85 K for guessing their median. Many of the published ones are only upper bounds, and one is disputed. On the old cases, which are no test of the changes, it grew the metal in 19 of the 24 that did (RPBE in 4, and rev-vdW-DF2 in 2 if every adsorbate crowds every other), and wrongly in 3 of the 11 that didn't. It was off by 78 K (16%; +58 K) in 18 lowest reported temperatures of growth, against 47 K for guessing, and by 267 K (50%; +255 K) in 8 of decomposition, or 126 K (24%; +37 K) with graphite, against 86 K. Temperatures outside 50 to 650 °C count as those ends, and without graphite 9 of the 15 precursors didn't decompose below 650 °C. Most of the processes that grew the metal burn the ligands of Ru, Rh or Ir, and none confirms the model's growth from a chloride, or of a silicide or an aluminide. The model also missed our pass mark on published processes for Co, Cu, Ni, Pt, W and four nitrides, with no silicide or aluminide among them. They were listed beforehand, but the model was then changed after runs on closely related cycles, and a few weren't calculated. In rev-vdW-DF2 it grew the metal in 13 of 15 that did (7 if every adsorbate crowds every other, and 4 in RPBE), though two of those were only a Cu precursor's own decomposition. The count stayed at 13 until more of nitrogen's steps were added, which made it 14, but that came after these results had been seen, so the gain is no test. It grew the metal in just 2 of 12 more that had been set aside as poorer tests. It grew a conducting nitride in 2 of 10 that did, and only from 450 °C. Of 28 that gave an oxide, another nitride or nothing, it wrongly grew the conductor in 11 (4 with that crowding), and nothing in 14. With O₂ or O₃ as the only co-reactant, all 12 processes of Co, Cu, Ni and W really gave oxides, but it gave the metal in 7. It was off by a mean 122 K (23% of the absolute temperature; +89 K with its sign) in 11 lowest reported temperatures of growth, most of all on the nitrides, against 79 K for guessing their median. In 11 temperatures of decomposition, many only bounds and none on Cu or Ni, it was off by 264 K (51%; +264 K), or 135 K (26%; +84 K) with graphite, against 66 K. Those figures count as 650 °C the 2 that didn't grow below that, and the 7 that didn't decompose (1 with graphite)."], "members": [{"member": "NiAl(100)", "note": "With shared crowding, 398 K. Any metal from the precursor by itself grows at this compound face's rates, though it would soon cover the face, so such growth may be false. The precursor's carbon has no sink in the model's main runs, so any that stays shuts the face, and limits the growth by assumption. A lack of deposition by the precursor alone, or a window's upper end, is therefore no sign that it's stable. In the other limit, if its carbon can also become graphite with no barrier, which may be too easy, the precursor alone first goes on depositing at 125 °C in rev-vdW-DF2. Only bare C atoms and chains become graphite, so any other fragments can jam the face, and delay that by over 100 K. Near or below the simulated amounts of O*, DFT's layers rebuild the face or react, so their saturation is unsure, and a real face may go on reacting.", "rev-vdW-DF2": 373.0, "r²SCAN+rVV10": 423.0, "optB88-vdW": 373.0, "RPBE": 523.0}, {"member": "NiAl(110)", "note": "Perhaps lower in rev-vdW-DF2, optB88-vdW and RPBE. With shared crowding, 348 K. Any metal from the precursor by itself grows at this compound face's rates, though it would soon cover the face, so such growth may be false. The precursor's carbon has no sink in the model's main runs, so any that stays shuts the face, and limits the growth by assumption. A lack of deposition by the precursor alone, or a window's upper end, is therefore no sign that it's stable. In the other limit, if its carbon can also become graphite with no barrier, which may be too easy, the precursor alone first goes on depositing at 50 °C in rev-vdW-DF2. Only bare C atoms and chains become graphite, so any other fragments can jam the face, and delay that by over 100 K.", "rev-vdW-DF2": 323.0, "r²SCAN+rVV10": 348.0, "optB88-vdW": 323.0, "RPBE": 323.0}, {"member": "Ni₂Al₃(10-11)", "note": "No temperature can be given in RPBE. Perhaps lower in optB88-vdW. With shared crowding, 373 K. Any metal from the precursor by itself grows at this compound face's rates, though it would soon cover the face, so such growth may be false. The precursor's carbon has no sink in the model's main runs, so any that stays shuts the face, and limits the growth by assumption. A lack of deposition by the precursor alone, or a window's upper end, is therefore no sign that it's stable. In the other limit, if its carbon can also become graphite with no barrier, which may be too easy, the precursor alone first goes on depositing at 75 °C in rev-vdW-DF2. Only bare C atoms and chains become graphite, so any other fragments can jam the face, and delay that by over 100 K.", "rev-vdW-DF2": 348.0, "r²SCAN+rVV10": 398.0, "optB88-vdW": 323.0}], "agreement": {"margin": 25.0, "all methods but RPBE": {"on_each_member's_sign": {"agree": 3, "disagree": 0}, "on_each_pair's_order": {"agree": 1, "disagree": 0, "too_close_to_tell": 2}}, "all methods": {"on_each_member's_sign": {"agree": 3, "disagree": 0}, "on_each_pair's_order": {"agree": 1, "disagree": 0, "too_close_to_tell": 2}}, "r²SCAN+rVV10 against rev-vdW-DF2": {"on_each_member's_sign": {"agree": 3, "disagree": 0}, "on_each_pair's_order": {"agree": 1, "disagree": 0, "too_close_to_tell": 2}, "mean_difference": 41.7, "mean_absolute_difference_as_percent_of_the_mean_size": 12.0, "mean_absolute_difference_in_changes_between_members_as_percent_of_their_mean_size": 50.0}, "optB88-vdW against rev-vdW-DF2": {"on_each_member's_sign": {"agree": 3, "disagree": 0}, "on_each_pair's_order": {"agree": 1, "disagree": 0, "too_close_to_tell": 2}, "mean_difference": -8.33, "mean_absolute_difference_as_percent_of_the_mean_size": 2.4, "mean_absolute_difference_in_changes_between_members_as_percent_of_their_mean_size": 50.0}, "RPBE against rev-vdW-DF2": {"on_each_member's_sign": {"agree": 2, "disagree": 0}, "on_each_pair's_order": {"agree": 1, "disagree": 0}, "mean_difference": 75.0, "mean_absolute_difference_as_percent_of_the_mean_size": 21.6, "mean_absolute_difference_in_changes_between_members_as_percent_of_their_mean_size": 300.0}}}, {"quantity": "the lowest temperature at which one dose of the precursor by itself leaves a C atom a nm² in broken ligands, in K", "methods_and_checks": ["Our own mean-field simulations of thermal ALD on one face of the film, every 25 °C from 50 to 650 °C, with rate constants from plane-wave DFT: rev-vdW-DF2's structures and vibrations, and each functional's single points. Doses are 10 Pa of the precursor for 2 s and 100 Pa of each co-reactant for 10 s. optB88-vdW is close kin to rev-vdW-DF2, and RPBE has no dispersion, which can give a molecule a false barrier to landing. The model has only the film's own surface and buries free carbon only where a quantity says so, so it can miss the decomposition that ends a real window. It assumes that by-products never return, so that an uphill cycle can run, that a dose of Si or B limits itself, and that just one layer of a compound film can react in a cycle, and mixes freely. It also assumes that H and a co-reactant's own species don't crowd the precursor's, though in DFT's layers they do. Many windows rest on that, so a note gives rev-vdW-DF2's value with shared crowding where it differs. Each cycle has its own list of steps, whose choice can change a carbon-bearing precursor's growth hundreds of times, and decide whether there is any. A full layer can jam, since a step's products need their whole size in it, which can give a false lack of growth. Growth can be very sensitive to those sizes: making one residue 7% smaller cut one cycle's a hundredfold, and giving fragments that differ only in H their own sizes, in place of one, moved some onsets by over 200 K, in several functionals alike. Growth counts as the film's where it's near its composition, the precursor doesn't go on depositing with its residues, and no one foreign solid stays favoured, with over one atom a nm² of its foreign elements on the face, through all the doses (in unlimited growth, the precursor's) of the last cycle, or of most of the last ones where they swing. One usually is after some dose, so a real film may be impure. Growth doesn't count as self-limited where a longer dose of the precursor, or of a co-reactant with Al or Zn, was found to raise the deposit steeply, to several layers. All four functionals put every checked deposition from a halide, a carbonyl or RuO4 too far uphill, by about half of its enthalpy's mean size, so a lack of growth, or etching, may be false even where they agree. This model missed our pass mark against published processes (70% of each outcome right, and temperatures within 50 K, better than guessing their median and 75% in order). So did an earlier version, whose cases guided its changes. It ran at its own doses, on flat faces, and is fitted to no case, but wasn't built blind to any. Growth counted, self-limited or not, at any temperature that the paper tried, unless one foreign solid stayed favoured. The figures are rev-vdW-DF2's. Its new cases are too few for a pass. Of 6 processes that grew the metal, it grew it in 3, but all of those are just old cases with one more dose. In 6 that grew an oxide or a nitride, it grew no metal, but nothing else either. For 7 precursors, its temperatures of decomposition were a mean 219 K from the published ones (42% of the absolute temperature; +162 K with its sign), or 120 K (23%; +40 K) if their carbon can become graphite, against 85 K for guessing their median. Many of the published ones are only upper bounds, and one is disputed. On the old cases, which are no test of the changes, it grew the metal in 19 of the 24 that did (RPBE in 4, and rev-vdW-DF2 in 2 if every adsorbate crowds every other), and wrongly in 3 of the 11 that didn't. It was off by 78 K (16%; +58 K) in 18 lowest reported temperatures of growth, against 47 K for guessing, and by 267 K (50%; +255 K) in 8 of decomposition, or 126 K (24%; +37 K) with graphite, against 86 K. Temperatures outside 50 to 650 °C count as those ends, and without graphite 9 of the 15 precursors didn't decompose below 650 °C. Most of the processes that grew the metal burn the ligands of Ru, Rh or Ir, and none confirms the model's growth from a chloride, or of a silicide or an aluminide. The model also missed our pass mark on published processes for Co, Cu, Ni, Pt, W and four nitrides, with no silicide or aluminide among them. They were listed beforehand, but the model was then changed after runs on closely related cycles, and a few weren't calculated. In rev-vdW-DF2 it grew the metal in 13 of 15 that did (7 if every adsorbate crowds every other, and 4 in RPBE), though two of those were only a Cu precursor's own decomposition. The count stayed at 13 until more of nitrogen's steps were added, which made it 14, but that came after these results had been seen, so the gain is no test. It grew the metal in just 2 of 12 more that had been set aside as poorer tests. It grew a conducting nitride in 2 of 10 that did, and only from 450 °C. Of 28 that gave an oxide, another nitride or nothing, it wrongly grew the conductor in 11 (4 with that crowding), and nothing in 14. With O₂ or O₃ as the only co-reactant, all 12 processes of Co, Cu, Ni and W really gave oxides, but it gave the metal in 7. It was off by a mean 122 K (23% of the absolute temperature; +89 K with its sign) in 11 lowest reported temperatures of growth, most of all on the nitrides, against 79 K for guessing their median. In 11 temperatures of decomposition, many only bounds and none on Cu or Ni, it was off by 264 K (51%; +264 K), or 135 K (26%; +84 K) with graphite, against 66 K. Those figures count as 650 °C the 2 that didn't grow below that, and the 7 that didn't decompose (1 with graphite)."], "members": [{"member": "NiAl(100)", "note": "Perhaps lower in rev-vdW-DF2, optB88-vdW and RPBE. Any metal from the precursor by itself grows at this compound face's rates, though it would soon cover the face, so such growth may be false. The precursor's carbon has no sink in the model's main runs, so any that stays shuts the face, and limits the growth by assumption. A lack of deposition by the precursor alone, or a window's upper end, is therefore no sign that it's stable. In the other limit, if its carbon can also become graphite with no barrier, which may be too easy, the precursor alone first goes on depositing at 125 °C in rev-vdW-DF2. Only bare C atoms and chains become graphite, so any other fragments can jam the face, and delay that by over 100 K. Near or below the simulated amounts of O*, DFT's layers rebuild the face or react, so their saturation is unsure, and a real face may go on reacting.", "rev-vdW-DF2": 323.0, "r²SCAN+rVV10": 373.0, "optB88-vdW": 323.0, "RPBE": 323.0}, {"member": "NiAl(110)", "note": "None up to 923 K in RPBE. With shared crowding, none. Any metal from the precursor by itself grows at this compound face's rates, though it would soon cover the face, so such growth may be false. The precursor's carbon has no sink in the model's main runs, so any that stays shuts the face, and limits the growth by assumption. A lack of deposition by the precursor alone, or a window's upper end, is therefore no sign that it's stable. In the other limit, if its carbon can also become graphite with no barrier, which may be too easy, the precursor alone first goes on depositing at 50 °C in rev-vdW-DF2. Only bare C atoms and chains become graphite, so any other fragments can jam the face, and delay that by over 100 K.", "rev-vdW-DF2": 748.0, "r²SCAN+rVV10": 673.0, "optB88-vdW": 823.0}, {"member": "Ni₂Al₃(10-11)", "note": "None up to 923 K in RPBE. Any metal from the precursor by itself grows at this compound face's rates, though it would soon cover the face, so such growth may be false. The precursor's carbon has no sink in the model's main runs, so any that stays shuts the face, and limits the growth by assumption. A lack of deposition by the precursor alone, or a window's upper end, is therefore no sign that it's stable. In the other limit, if its carbon can also become graphite with no barrier, which may be too easy, the precursor alone first goes on depositing at 75 °C in rev-vdW-DF2. Only bare C atoms and chains become graphite, so any other fragments can jam the face, and delay that by over 100 K.", "rev-vdW-DF2": 398.0, "r²SCAN+rVV10": 473.0, "optB88-vdW": 348.0}], "agreement": {"margin": 25.0, "all methods but RPBE": {"on_each_member's_sign": {"agree": 3, "disagree": 0}, "on_each_pair's_order": {"agree": 2, "disagree": 0, "too_close_to_tell": 1}}, "all methods": {"on_each_member's_sign": {"agree": 3, "disagree": 0}, "on_each_pair's_order": {"agree": 2, "disagree": 0, "too_close_to_tell": 1}}, "r²SCAN+rVV10 against rev-vdW-DF2": {"on_each_member's_sign": {"agree": 3, "disagree": 0}, "on_each_pair's_order": {"agree": 3, "disagree": 0}, "mean_difference": 16.7, "mean_absolute_difference_as_percent_of_the_mean_size": 13.6, "mean_absolute_difference_in_changes_between_members_as_percent_of_their_mean_size": 35.3}, "optB88-vdW against rev-vdW-DF2": {"on_each_member's_sign": {"agree": 3, "disagree": 0}, "on_each_pair's_order": {"agree": 2, "disagree": 0, "too_close_to_tell": 1}, "mean_difference": 8.33, "mean_absolute_difference_as_percent_of_the_mean_size": 8.5, "mean_absolute_difference_in_changes_between_members_as_percent_of_their_mean_size": 29.4}}}, {"quantity": "the lowest temperature at which the precursor by itself goes on depositing if its carbon can also become graphite with no barrier, in K", "methods_and_checks": ["Our own mean-field simulations of thermal ALD on one face of the film, every 25 °C from 50 to 650 °C, with rate constants from plane-wave DFT: rev-vdW-DF2's structures and vibrations, and each functional's single points. Doses are 10 Pa of the precursor for 2 s and 100 Pa of each co-reactant for 10 s. optB88-vdW is close kin to rev-vdW-DF2, and RPBE has no dispersion, which can give a molecule a false barrier to landing. The model has only the film's own surface and buries free carbon only where a quantity says so, so it can miss the decomposition that ends a real window. It assumes that by-products never return, so that an uphill cycle can run, that a dose of Si or B limits itself, and that just one layer of a compound film can react in a cycle, and mixes freely. It also assumes that H and a co-reactant's own species don't crowd the precursor's, though in DFT's layers they do. Many windows rest on that, so a note gives rev-vdW-DF2's value with shared crowding where it differs. Each cycle has its own list of steps, whose choice can change a carbon-bearing precursor's growth hundreds of times, and decide whether there is any. A full layer can jam, since a step's products need their whole size in it, which can give a false lack of growth. Growth can be very sensitive to those sizes: making one residue 7% smaller cut one cycle's a hundredfold, and giving fragments that differ only in H their own sizes, in place of one, moved some onsets by over 200 K, in several functionals alike. Growth counts as the film's where it's near its composition, the precursor doesn't go on depositing with its residues, and no one foreign solid stays favoured, with over one atom a nm² of its foreign elements on the face, through all the doses (in unlimited growth, the precursor's) of the last cycle, or of most of the last ones where they swing. One usually is after some dose, so a real film may be impure. Growth doesn't count as self-limited where a longer dose of the precursor, or of a co-reactant with Al or Zn, was found to raise the deposit steeply, to several layers. All four functionals put every checked deposition from a halide, a carbonyl or RuO4 too far uphill, by about half of its enthalpy's mean size, so a lack of growth, or etching, may be false even where they agree. This model missed our pass mark against published processes (70% of each outcome right, and temperatures within 50 K, better than guessing their median and 75% in order). So did an earlier version, whose cases guided its changes. It ran at its own doses, on flat faces, and is fitted to no case, but wasn't built blind to any. Growth counted, self-limited or not, at any temperature that the paper tried, unless one foreign solid stayed favoured. The figures are rev-vdW-DF2's. Its new cases are too few for a pass. Of 6 processes that grew the metal, it grew it in 3, but all of those are just old cases with one more dose. In 6 that grew an oxide or a nitride, it grew no metal, but nothing else either. For 7 precursors, its temperatures of decomposition were a mean 219 K from the published ones (42% of the absolute temperature; +162 K with its sign), or 120 K (23%; +40 K) if their carbon can become graphite, against 85 K for guessing their median. Many of the published ones are only upper bounds, and one is disputed. On the old cases, which are no test of the changes, it grew the metal in 19 of the 24 that did (RPBE in 4, and rev-vdW-DF2 in 2 if every adsorbate crowds every other), and wrongly in 3 of the 11 that didn't. It was off by 78 K (16%; +58 K) in 18 lowest reported temperatures of growth, against 47 K for guessing, and by 267 K (50%; +255 K) in 8 of decomposition, or 126 K (24%; +37 K) with graphite, against 86 K. Temperatures outside 50 to 650 °C count as those ends, and without graphite 9 of the 15 precursors didn't decompose below 650 °C. Most of the processes that grew the metal burn the ligands of Ru, Rh or Ir, and none confirms the model's growth from a chloride, or of a silicide or an aluminide. The model also missed our pass mark on published processes for Co, Cu, Ni, Pt, W and four nitrides, with no silicide or aluminide among them. They were listed beforehand, but the model was then changed after runs on closely related cycles, and a few weren't calculated. In rev-vdW-DF2 it grew the metal in 13 of 15 that did (7 if every adsorbate crowds every other, and 4 in RPBE), though two of those were only a Cu precursor's own decomposition. The count stayed at 13 until more of nitrogen's steps were added, which made it 14, but that came after these results had been seen, so the gain is no test. It grew the metal in just 2 of 12 more that had been set aside as poorer tests. It grew a conducting nitride in 2 of 10 that did, and only from 450 °C. Of 28 that gave an oxide, another nitride or nothing, it wrongly grew the conductor in 11 (4 with that crowding), and nothing in 14. With O₂ or O₃ as the only co-reactant, all 12 processes of Co, Cu, Ni and W really gave oxides, but it gave the metal in 7. It was off by a mean 122 K (23% of the absolute temperature; +89 K with its sign) in 11 lowest reported temperatures of growth, most of all on the nitrides, against 79 K for guessing their median. In 11 temperatures of decomposition, many only bounds and none on Cu or Ni, it was off by 264 K (51%; +264 K), or 135 K (26%; +84 K) with graphite, against 66 K. Those figures count as 650 °C the 2 that didn't grow below that, and the 7 that didn't decompose (1 with graphite)."], "members": [{"member": "NiAl(100)", "note": "Any metal from the precursor by itself grows at this compound face's rates, though it would soon cover the face, so such growth may be false. The precursor's carbon has no sink in the model's main runs, so any that stays shuts the face, and limits the growth by assumption. A lack of deposition by the precursor alone, or a window's upper end, is therefore no sign that it's stable. In the other limit, if its carbon can also become graphite with no barrier, which may be too easy, the precursor alone first goes on depositing at 125 °C in rev-vdW-DF2. Only bare C atoms and chains become graphite, so any other fragments can jam the face, and delay that by over 100 K. Near or below the simulated amounts of O*, DFT's layers rebuild the face or react, so their saturation is unsure, and a real face may go on reacting.", "rev-vdW-DF2": 398.0, "r²SCAN+rVV10": 448.0, "optB88-vdW": 373.0, "RPBE": 598.0}, {"member": "NiAl(110)", "note": "Perhaps lower in rev-vdW-DF2, optB88-vdW and RPBE. With shared crowding, 348 K. Any metal from the precursor by itself grows at this compound face's rates, though it would soon cover the face, so such growth may be false. The precursor's carbon has no sink in the model's main runs, so any that stays shuts the face, and limits the growth by assumption. A lack of deposition by the precursor alone, or a window's upper end, is therefore no sign that it's stable. In the other limit, if its carbon can also become graphite with no barrier, which may be too easy, the precursor alone first goes on depositing at 50 °C in rev-vdW-DF2. Only bare C atoms and chains become graphite, so any other fragments can jam the face, and delay that by over 100 K.", "rev-vdW-DF2": 323.0, "r²SCAN+rVV10": 348.0, "optB88-vdW": 323.0, "RPBE": 323.0}, {"member": "Ni₂Al₃(10-11)", "note": "No temperature can be given in RPBE. Perhaps lower in optB88-vdW. With shared crowding, 373 K. Any metal from the precursor by itself grows at this compound face's rates, though it would soon cover the face, so such growth may be false. The precursor's carbon has no sink in the model's main runs, so any that stays shuts the face, and limits the growth by assumption. A lack of deposition by the precursor alone, or a window's upper end, is therefore no sign that it's stable. In the other limit, if its carbon can also become graphite with no barrier, which may be too easy, the precursor alone first goes on depositing at 75 °C in rev-vdW-DF2. Only bare C atoms and chains become graphite, so any other fragments can jam the face, and delay that by over 100 K.", "rev-vdW-DF2": 348.0, "r²SCAN+rVV10": 423.0, "optB88-vdW": 323.0}], "agreement": {"margin": 25.0, "all methods but RPBE": {"on_each_member's_sign": {"agree": 3, "disagree": 0}, "on_each_pair's_order": {"agree": 1, "disagree": 0, "too_close_to_tell": 2}}, "all methods": {"on_each_member's_sign": {"agree": 3, "disagree": 0}, "on_each_pair's_order": {"agree": 1, "disagree": 0, "too_close_to_tell": 2}}, "r²SCAN+rVV10 against rev-vdW-DF2": {"on_each_member's_sign": {"agree": 3, "disagree": 0}, "on_each_pair's_order": {"agree": 1, "disagree": 0, "too_close_to_tell": 2}, "mean_difference": 50.0, "mean_absolute_difference_as_percent_of_the_mean_size": 14.0, "mean_absolute_difference_in_changes_between_members_as_percent_of_their_mean_size": 66.7}, "optB88-vdW against rev-vdW-DF2": {"on_each_member's_sign": {"agree": 3, "disagree": 0}, "on_each_pair's_order": {"agree": 2, "disagree": 0, "too_close_to_tell": 1}, "mean_difference": -16.7, "mean_absolute_difference_as_percent_of_the_mean_size": 4.7, "mean_absolute_difference_in_changes_between_members_as_percent_of_their_mean_size": 33.3}, "RPBE against rev-vdW-DF2": {"on_each_member's_sign": {"agree": 2, "disagree": 0}, "on_each_pair's_order": {"agree": 1, "disagree": 0}, "mean_difference": 100.0, "mean_absolute_difference_as_percent_of_the_mean_size": 27.7, "mean_absolute_difference_in_changes_between_members_as_percent_of_their_mean_size": 266.7}}}, {"quantity": "the width of the film's window of self-limited growth up to 400 °C, in K (25 for each temperature in it)", "methods_and_checks": ["Our own mean-field simulations of thermal ALD on one face of the film, every 25 °C from 50 to 650 °C, with rate constants from plane-wave DFT: rev-vdW-DF2's structures and vibrations, and each functional's single points. Doses are 10 Pa of the precursor for 2 s and 100 Pa of each co-reactant for 10 s. optB88-vdW is close kin to rev-vdW-DF2, and RPBE has no dispersion, which can give a molecule a false barrier to landing. The model has only the film's own surface and buries free carbon only where a quantity says so, so it can miss the decomposition that ends a real window. It assumes that by-products never return, so that an uphill cycle can run, that a dose of Si or B limits itself, and that just one layer of a compound film can react in a cycle, and mixes freely. It also assumes that H and a co-reactant's own species don't crowd the precursor's, though in DFT's layers they do. Many windows rest on that, so a note gives rev-vdW-DF2's value with shared crowding where it differs. Each cycle has its own list of steps, whose choice can change a carbon-bearing precursor's growth hundreds of times, and decide whether there is any. A full layer can jam, since a step's products need their whole size in it, which can give a false lack of growth. Growth can be very sensitive to those sizes: making one residue 7% smaller cut one cycle's a hundredfold, and giving fragments that differ only in H their own sizes, in place of one, moved some onsets by over 200 K, in several functionals alike. Growth counts as the film's where it's near its composition, the precursor doesn't go on depositing with its residues, and no one foreign solid stays favoured, with over one atom a nm² of its foreign elements on the face, through all the doses (in unlimited growth, the precursor's) of the last cycle, or of most of the last ones where they swing. One usually is after some dose, so a real film may be impure. Growth doesn't count as self-limited where a longer dose of the precursor, or of a co-reactant with Al or Zn, was found to raise the deposit steeply, to several layers. All four functionals put every checked deposition from a halide, a carbonyl or RuO4 too far uphill, by about half of its enthalpy's mean size, so a lack of growth, or etching, may be false even where they agree. This model missed our pass mark against published processes (70% of each outcome right, and temperatures within 50 K, better than guessing their median and 75% in order). So did an earlier version, whose cases guided its changes. It ran at its own doses, on flat faces, and is fitted to no case, but wasn't built blind to any. Growth counted, self-limited or not, at any temperature that the paper tried, unless one foreign solid stayed favoured. The figures are rev-vdW-DF2's. Its new cases are too few for a pass. Of 6 processes that grew the metal, it grew it in 3, but all of those are just old cases with one more dose. In 6 that grew an oxide or a nitride, it grew no metal, but nothing else either. For 7 precursors, its temperatures of decomposition were a mean 219 K from the published ones (42% of the absolute temperature; +162 K with its sign), or 120 K (23%; +40 K) if their carbon can become graphite, against 85 K for guessing their median. Many of the published ones are only upper bounds, and one is disputed. On the old cases, which are no test of the changes, it grew the metal in 19 of the 24 that did (RPBE in 4, and rev-vdW-DF2 in 2 if every adsorbate crowds every other), and wrongly in 3 of the 11 that didn't. It was off by 78 K (16%; +58 K) in 18 lowest reported temperatures of growth, against 47 K for guessing, and by 267 K (50%; +255 K) in 8 of decomposition, or 126 K (24%; +37 K) with graphite, against 86 K. Temperatures outside 50 to 650 °C count as those ends, and without graphite 9 of the 15 precursors didn't decompose below 650 °C. Most of the processes that grew the metal burn the ligands of Ru, Rh or Ir, and none confirms the model's growth from a chloride, or of a silicide or an aluminide. The model also missed our pass mark on published processes for Co, Cu, Ni, Pt, W and four nitrides, with no silicide or aluminide among them. They were listed beforehand, but the model was then changed after runs on closely related cycles, and a few weren't calculated. In rev-vdW-DF2 it grew the metal in 13 of 15 that did (7 if every adsorbate crowds every other, and 4 in RPBE), though two of those were only a Cu precursor's own decomposition. The count stayed at 13 until more of nitrogen's steps were added, which made it 14, but that came after these results had been seen, so the gain is no test. It grew the metal in just 2 of 12 more that had been set aside as poorer tests. It grew a conducting nitride in 2 of 10 that did, and only from 450 °C. Of 28 that gave an oxide, another nitride or nothing, it wrongly grew the conductor in 11 (4 with that crowding), and nothing in 14. With O₂ or O₃ as the only co-reactant, all 12 processes of Co, Cu, Ni and W really gave oxides, but it gave the metal in 7. It was off by a mean 122 K (23% of the absolute temperature; +89 K with its sign) in 11 lowest reported temperatures of growth, most of all on the nitrides, against 79 K for guessing their median. In 11 temperatures of decomposition, many only bounds and none on Cu or Ni, it was off by 264 K (51%; +264 K), or 135 K (26%; +84 K) with graphite, against 66 K. Those figures count as 650 °C the 2 that didn't grow below that, and the 7 that didn't decompose (1 with graphite)."], "members": [{"member": "NiAl(100)", "note": "Any metal from the precursor by itself grows at this compound face's rates, though it would soon cover the face, so such growth may be false. The precursor's carbon has no sink in the model's main runs, so any that stays shuts the face, and limits the growth by assumption. A lack of deposition by the precursor alone, or a window's upper end, is therefore no sign that it's stable. In the other limit, if its carbon can also become graphite with no barrier, which may be too easy, the precursor alone first goes on depositing at 125 °C in rev-vdW-DF2. Only bare C atoms and chains become graphite, so any other fragments can jam the face, and delay that by over 100 K. At 325 to 350 °C in optB88-vdW the cycles don't settle, but swing, and their mean is given. Such swings need the model's uniform layer, and may not be real. In rev-vdW-DF2 at 250 to 400 °C a dose converts or removes nearly all of the main solid in the one layer within reach, so with a deeper reach it might go on. Near or below the simulated amounts of O*, DFT's layers rebuild the face or react, so their saturation is unsure, and a real face may go on reacting.", "rev-vdW-DF2": 0.0, "r²SCAN+rVV10": 0.0, "optB88-vdW": 0.0, "RPBE": 0.0}, {"member": "NiAl(110)", "note": "Any metal from the precursor by itself grows at this compound face's rates, though it would soon cover the face, so such growth may be false. The precursor's carbon has no sink in the model's main runs, so any that stays shuts the face, and limits the growth by assumption. A lack of deposition by the precursor alone, or a window's upper end, is therefore no sign that it's stable. In the other limit, if its carbon can also become graphite with no barrier, which may be too easy, the precursor alone first goes on depositing at 50 °C in rev-vdW-DF2. Only bare C atoms and chains become graphite, so any other fragments can jam the face, and delay that by over 100 K.", "rev-vdW-DF2": 0.0, "r²SCAN+rVV10": 0.0, "optB88-vdW": 0.0, "RPBE": 0.0}, {"member": "Ni₂Al₃(10-11)", "note": "Any metal from the precursor by itself grows at this compound face's rates, though it would soon cover the face, so such growth may be false. The precursor's carbon has no sink in the model's main runs, so any that stays shuts the face, and limits the growth by assumption. A lack of deposition by the precursor alone, or a window's upper end, is therefore no sign that it's stable. In the other limit, if its carbon can also become graphite with no barrier, which may be too easy, the precursor alone first goes on depositing at 75 °C in rev-vdW-DF2. Only bare C atoms and chains become graphite, so any other fragments can jam the face, and delay that by over 100 K.", "rev-vdW-DF2": 0.0, "r²SCAN+rVV10": 0.0, "optB88-vdW": 0.0, "RPBE": 0.0}], "agreement": {"margin": 25.0, "all methods but RPBE": {"on_each_member's_sign": {"agree": 0, "disagree": 0, "too_close_to_tell": 3}, "on_each_pair's_order": {"agree": 0, "disagree": 0, "too_close_to_tell": 3}}, "all methods": {"on_each_member's_sign": {"agree": 0, "disagree": 0, "too_close_to_tell": 3}, "on_each_pair's_order": {"agree": 0, "disagree": 0, "too_close_to_tell": 3}}, "r²SCAN+rVV10 against rev-vdW-DF2": {"on_each_member's_sign": {"agree": 0, "disagree": 0, "too_close_to_tell": 3}, "on_each_pair's_order": {"agree": 0, "disagree": 0, "too_close_to_tell": 3}, "mean_difference": 0.0, "mean_absolute_difference_as_percent_of_the_mean_size": null, "mean_absolute_difference_in_changes_between_members_as_percent_of_their_mean_size": null}, "optB88-vdW against rev-vdW-DF2": {"on_each_member's_sign": {"agree": 0, "disagree": 0, "too_close_to_tell": 3}, "on_each_pair's_order": {"agree": 0, "disagree": 0, "too_close_to_tell": 3}, "mean_difference": 0.0, "mean_absolute_difference_as_percent_of_the_mean_size": null, "mean_absolute_difference_in_changes_between_members_as_percent_of_their_mean_size": null}, "RPBE against rev-vdW-DF2": {"on_each_member's_sign": {"agree": 0, "disagree": 0, "too_close_to_tell": 3}, "on_each_pair's_order": {"agree": 0, "disagree": 0, "too_close_to_tell": 3}, "mean_difference": 0.0, "mean_absolute_difference_as_percent_of_the_mean_size": null, "mean_absolute_difference_in_changes_between_members_as_percent_of_their_mean_size": null}}}]}